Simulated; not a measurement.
{"series": "Adsorption of substituted benzenes on diamond(100)-(2×1), with one H on each dimer atom", "what_changes": "the substituent", "about": "These values are gathered from the members' own records, and the series may have further members that aren't given here. A pair of members is compared in the methods that have both. The methods disagree on it if two put it in opposite orders, each by more than any stated margin, and it's otherwise too close to tell if one is within that margin. Signs are counted likewise. A percentage is null where the mean size is within the margin. Agreement between methods doesn't show that they're right.", "quantities": [{"quantity": "adsorption energy, in eV", "methods_and_checks": ["Plane-wave PAW DFT, with one adsorbate in a periodic slab's cell. A learned potential proposed the poses, r²SCAN+rVV10 relaxed the best, and the other functionals took its lowest structure, which they relaxed again on metals and left as it was elsewhere, so another form may be lower in them. Each value is for the lowest structure found in which the adsorbate stays whole, counted from the clean slab and the free adsorbate, and is negative for binding. A member that reacted in every start, or in effect in its lowest structure, is missing. Reactions weren't searched for and no barrier was calculated, so a member with no remark on a lower product may be only metastable too. Members can also differ in their cell, as each one's coverage shows, and unlike surfaces in their slab's thickness and in how fully they're ended."], "members": [{"member": "C6H6", "note": "1.0 per nm²; no bond to the surface; its class is unchecked against measurements", "r²SCAN+rVV10": -0.4, "rev-vdW-DF2": -0.35, "RPBE-D3": -0.38, "HSE06-D3": -0.43, "ωB97M-V": -0.49}, {"member": "aniline", "note": "1.0 per nm²; no bond to the surface; its class is unchecked against measurements", "r²SCAN+rVV10": -0.5, "rev-vdW-DF2": -0.43, "RPBE-D3": -0.47, "HSE06-D3": -0.52, "ωB97M-V": -0.6}, {"member": "PhSH", "note": "1.0 per nm²; no bond to the surface; its class is unchecked against measurements", "r²SCAN+rVV10": -0.52, "rev-vdW-DF2": -0.45, "RPBE-D3": -0.48, "HSE06-D3": -0.56, "ωB97M-V": -0.63}, {"member": "benzaldehyde", "note": "1.0 per nm²; no bond to the surface; its class is unchecked against measurements", "r²SCAN+rVV10": -0.55, "rev-vdW-DF2": -0.47, "RPBE-D3": -0.5, "HSE06-D3": -0.55, "ωB97M-V": -0.64}], "agreement": {"margin": 0.05, "all methods": {"on_each_member's_sign": {"agree": 4, "disagree": 0}, "on_each_pair's_order": {"agree": 3, "disagree": 0, "too_close_to_tell": 3}}, "rev-vdW-DF2 against r²SCAN+rVV10": {"on_each_member's_sign": {"agree": 4, "disagree": 0}, "on_each_pair's_order": {"agree": 3, "disagree": 0, "too_close_to_tell": 3}, "mean_difference": 0.0675, "mean_absolute_difference_as_percent_of_the_mean_size": 13.7, "mean_absolute_difference_in_changes_between_members_as_percent_of_their_mean_size": 19.1}, "RPBE-D3 against r²SCAN+rVV10": {"on_each_member's_sign": {"agree": 4, "disagree": 0}, "on_each_pair's_order": {"agree": 3, "disagree": 0, "too_close_to_tell": 3}, "mean_difference": 0.035, "mean_absolute_difference_as_percent_of_the_mean_size": 7.1, "mean_absolute_difference_in_changes_between_members_as_percent_of_their_mean_size": 21.3}, "HSE06-D3 against r²SCAN+rVV10": {"on_each_member's_sign": {"agree": 4, "disagree": 0}, "on_each_pair's_order": {"agree": 3, "disagree": 0, "too_close_to_tell": 3}, "mean_difference": -0.0225, "mean_absolute_difference_as_percent_of_the_mean_size": 4.6, "mean_absolute_difference_in_changes_between_members_as_percent_of_their_mean_size": 27.7}, "ωB97M-V against r²SCAN+rVV10": {"on_each_member's_sign": {"agree": 4, "disagree": 0}, "on_each_pair's_order": {"agree": 3, "disagree": 0, "too_close_to_tell": 3}, "mean_difference": -0.0975, "mean_absolute_difference_as_percent_of_the_mean_size": 19.8, "mean_absolute_difference_in_changes_between_members_as_percent_of_their_mean_size": 14.9}}}]}